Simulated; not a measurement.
{"formula": "RbBaBiO4", "space_group": "I4mm", "property": "band gap", "method": {"name": "HSE06, without phonons or spin–orbit coupling, but for the values that name the coupling", "program": "dft", "known_error": "In our tests on 150 semiconductors to which it gave 1 to 4 eV, HSE06 missed the measured gap by 0.3 eV on average, and was up to about 1 eV too narrow in ionic ones."}, "notes": ["HSE06's band edges were sought on its k-mesh, at points where the ground state's bands lie at or near their edges, and where its own levels pointed to a narrower gap. So a place that symmetry doesn't fix is usually taken from those bands, and is only rough.", "The change that spin–orbit coupling makes to the gap is from HSE06 made self-consistent with it.", "Coordinates of k are in the reciprocal axes of the conventional cell."], "structure": {"cell": {"a": 4.28, "c": 13.487}, "sites": [["Rb", "2a", 0, 0, 0], ["Ba", "2a", 0, 0, 0.2983], ["Bi", "2a", 0, 0, 0.6454], ["O", "2a", 0, 0, 0.4949], ["O", "2a", 0, 0, 0.7986], ["O", "4b", 0, 0.5, 0.1604]], "relaxed_in": "r²SCAN", "starting_structure": "a guess, made by putting other elements into another crystal's structure, and relaxing or resizing it with learned potentials"}, "values": {"band_gap_eV": 2.43, "gap_type": "indirect", "valence_top_at": "near k = (0.44, 0, 0)", "conduction_bottom_at": "Γ", "least_direct_gap_eV": 2.86, "least_direct_gap_at": "Γ", "band_gap_with_spin_orbit_eV": 2.46, "least_direct_gap_with_spin_orbit_eV": 2.86}, "ground_state": {"method": "r²SCAN", "program": "dft", "energy_above_hull_meV_per_atom": 0, "band_gap_eV": 1.49, "band_gap_with_spin_orbit_eV": 1.52, "magnetic_order": "none"}, "run_times": {"this_property": ["HSE06 single point with band energies, 2 runs (7 atoms): 8 s (32 k-points, bands at 1 k-point) and 19 s (147 k-points, bands at 5 k-points) on 16 vCPUs (AMD EPYC).", "HSE06+SOC single point with band energies (7 atoms, 32 k-points, bands at 1 k-point): 34 s on 16 vCPUs (AMD EPYC).", "Together these used 16 vCPU-minutes."]}}